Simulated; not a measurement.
{"material": "Pnnm PtGe₂(110) on P6₃/mmc MoS₂(0001)", "family": "metals on semiconductors and insulators", "design": {"substrate": "MoS2", "film": "PtGe2", "fit": 1}, "method": "One abrupt interface between two stoichiometric slabs in vacuum, at 0 K, with the film strained to the substrate. Indices are on the axes of each space group's standard setting. Each crystal was relaxed beforehand in r²SCAN+rVV10 in VASP. The learned potential PET-MAD ranked its faces and endings, and with D3 chose the arrangement, and but for magnetic metals and some other magnets set the film's thinning and inner displacements and each slab's far face, which DFT holds as they are. r²SCAN+rVV10 in our DFT code (PAW, 480 eV, dipole correction) relaxed up to 6 Å on each side of the interface, and the same atoms of each slab alone, for up to three pairs of endings. The values are those of the pair with the highest work of separation less the cost of its two cuts, which is the potential's less what the bare slabs gain in DFT. Band edges are those of the unstrained bulk crystals in HSE06, plus any spin–orbit shift from r²SCAN in VASP, lined up by the atoms' potentials in each slab's middle, and followed to the interface along any field there.", "check_against_measurements": {"summary": "The barriers were compared with published measurements on 249 pairs, whatever face was measured and with a pair's two barriers related by its measured gap, and were 0.45 eV off for electrons and 0.53 for holes (root mean square), with the largest misses on wide gaps. Their differences between two substrates under one metal beat predicting none, though for electrons only narrowly without the gaps of over 5 eV, but those between two metals on one substrate didn't: they were 0.44 eV off against 0.38, though 70% of those measured at 0.2 eV or more had the right sign. The works were compared with those of 62 pairs, mostly from liquid drops on ceramics or glass and then raised by 28% (the median by which the solid metals' calculated surface energies exceed their liquids' measured surface tensions), and were 0.76 J/m² too high on average, most of all on nitrides, SiC and diamond, and their differences were worse than predicting none (1.04 against 0.54 J/m²). The dipole is unchecked. Where two metals' barriers were calculated to differ by 0.65 eV or more, the measured difference was typically a third of that, so a ranking of metals is the calculation's, and may not hold in real contacts. The 25 electron barriers that were calculated at 0.6 eV or less, with 1.5 eV or more for holes, were 0.5 eV too low on average. About a fifth of the library was added after this comparison: most of its magnets, ordered alloys and semimetals, every crystal of over 24 atoms, and those with Pr, Nd or a noble gas. Eleven electron barriers with those metals, seven of them Cr's, were then 0.77 eV off, or 0.43 without Cr on BN, which was 2.2 eV too low. Three more were stopped unfinished.", "properties": {"electron barrier": {"bar": "missed, with an error in a change of substrate of 0.63 eV, against a bar of 0.40 and 1.31 for predicting no change", "least_change_taken_as_resolved": "0.65 eV"}, "hole barrier": {"bar": "missed, with an error in a change of substrate of 0.80 eV, against a bar of 0.40 and 1.71 for predicting no change", "least_change_taken_as_resolved": "0.8 eV"}}, "failed": {"a barrier's change between two metals on one substrate": "an error of 0.44 eV, against a bar of 0.40 and 0.38 for predicting no change", "work of separation": "an error in a change of 1.04 J/m², against a bar of 0.45 and 0.54 for predicting no change"}}, "known_limit": "Against measurements of liquid metals on crystals with a gap, this method's works of separation did worse than predicting no change. They are those of ideal, clean faces, and can be many times the measured ones, above all on diamond, SiC and nitrides.", "warnings": ["Nothing tests how far the two crystals would react in time, or whether this interface could be grown. Other faces, endings or oxygen contents can give very different values."], "caution": "Some of these results are doubtful; see the notes after them.", "substrate": {"formula": "MoS2", "space_group": "P6_3/mmc", "lattice_lengths_A": [3.175, 3.175, 12.402], "face": "(0001)", "cells_in_the_ending": 1, "outer_planes_before_relaxing": "S, Mo at 1.6 Å", "on_the_relaxed_bare_face": "each element's outermost atom lies at a depth of 0.0 Å for S and 1.6 Å for Mo", "hse06_gap_eV": 1.45, "r2scan_rvv10_gap_without_spin_orbit_coupling_eV": 1.01, "spin_orbit_coupling_included": true, "bare_ionisation_energy_eV": 5.73, "bare_electron_affinity_eV": 4.29}, "film": {"formula": "PtGe2", "space_group": "Pnnm", "lattice_lengths_A": [5.759, 6.216, 2.939], "face": "(110)", "cells_in_the_ending": 1, "outer_planes_before_relaxing": "Ge, Ge at 1.1 Å, Pt₂ at 1.9 Å, Ge at 2.8 Å", "on_the_relaxed_bare_face": "each element's outermost atom lies at a depth of 0.0 Å for Ge and 1.4 Å for Pt", "note": "The lattice lengths are the unstrained crystal's, and the bare levels the strained film's.", "bare_work_function_eV": 4.43}, "fit": "4 cells of PtGe₂(110) on 11 of MoS₂(0001), with [1-10] along [5-4-10], in 96.0 Å² and 204 atoms; the film is strained by +0.9% and −4.5% in the plane and +1.4% along its normal", "values": {"electron_barrier_eV": 0.49, "hole_barrier_eV": 0.96, "work_of_separation_J_per_m2": 0.45, "shortest_distance_across_A": 2.84, "interface_dipole_eV": -0.34}, "standard_errors": {}, "definitions": {"electron_barrier_eV": "The substrate's conduction edge less the Fermi level.", "hole_barrier_eV": "The Fermi level less the substrate's valence edge.", "work_of_separation_J_per_m2": "The energy to part the interface into two relaxed slabs, with the film still strained.", "shortest_distance_across_A": "The shortest distance between an atom of the substrate and one of the film.", "interface_dipole_eV": "How far joining raises the film's levels against the substrate's, from where a common vacuum level puts them."}, "search": ["the learned potential PET-MAD, with D3's dispersion, relaxed 32 placings, and has a work of separation of 0.46 J/m² for this one", "MoS₂ ends, before relaxing and in one cell of its face, in S, Mo at 1.6 Å", "PtGe₂ ends, before relaxing and in one cell of its face, in Ge, Ge at 1.1 Å, Pt₂ at 1.9 Å, Ge at 2.8 Å"], "other_endings": [], "bonding": "shortest distance across 2.84 Å (Ge–S, the film's atom first); contacts within 1.17 times their covalent radii and 0.7 Å of both atoms' shortest: none", "structure": {"cell_A": [[-1.587, 8.248, 0.0], [-11.112, -2.749, 0.0], [0.0, 0.0, 50.4]], "symbols": "S Mo S S Mo S S Mo S S Mo S S Mo S S Mo S S Mo S S Mo S S Mo S S Mo S S Mo S S Mo S S Mo S S Mo S S Mo S S Mo S S Mo S S Mo S S Mo S S Mo S S Mo S S Mo S S Mo S S Mo S S Mo S S Mo S S Mo S S Mo S S Mo S S Mo S S Mo S S Mo S S Mo S S Mo S S Mo S S Mo S S Mo S S Mo S S Mo S S Mo S S Mo S S Mo S S Mo S S Mo S Ge Ge Pt Pt Ge Ge Ge Ge Pt Pt Ge Ge Ge Ge Pt Pt Ge Ge Ge Ge Pt Pt Ge Ge Ge Ge Pt Pt Ge Ge Ge Ge Pt Pt Ge Ge Ge Ge Pt Pt Ge Ge Ge Ge Pt Pt Ge Ge Ge Ge Pt Pt Ge Ge Ge Ge Pt Pt Ge Ge Ge Ge Pt Pt Ge Ge Ge Ge Pt Pt Ge Ge", "substrate_atoms": 132, "positions_from_the_learned_potential_A": [[-7.94, 0.92, 7.42], [-9.53, 1.83, 8.98], [-7.94, 0.92, 10.53], [-9.52, 1.83, 13.58], [-7.94, 0.92, 15.14], [-9.52, 1.83, 16.69], [-7.94, 0.92, 19.78], [-9.52, 1.83, 21.34], [-7.94, 0.92, 22.9], [-9.51, 1.85, 25.9], [-7.92, 0.91, 27.45], [-9.52, 1.85, 28.98], [-9.53, 3.67, 7.42], [-11.11, 4.58, 8.98], [-9.53, 3.67, 10.53], [-11.11, 4.58, 13.58], [-9.52, 3.67, 15.14], [-11.11, 4.58, 16.69], [-9.52, 3.67, 19.78], [-11.11, 4.58, 21.34], [-9.52, 3.67, 22.9], [-11.11, 4.59, 25.9], [-9.52, 3.7, 27.46], [-11.11, 4.61, 29.03], [-4.76, 0.92, 7.42], [-6.35, 1.83, 8.98], [-4.76, 0.92, 10.53], [-6.35, 1.83, 13.58], [-4.76, 0.92, 15.14], [-6.35, 1.83, 16.69], [-4.76, 0.92, 19.78], [-6.35, 1.83, 21.34], [-4.76, 0.92, 22.9], [-6.33, 1.84, 25.9], [-4.74, 0.9, 27.46], [-6.34, 1.84, 28.98], [-6.35, 3.67, 7.42], [-7.94, 4.58, 8.98], [-6.35, 3.67, 10.53], [-7.94, 4.58, 13.58], [-6.35, 3.67, 15.14], [-7.94, 4.58, 16.69], [-6.35, 3.67, 19.78], [-7.94, 4.58, 21.34], [-6.35, 3.67, 22.9], [-7.93, 4.59, 25.9], [-6.34, 3.68, 27.46], [-7.93, 4.6, 29.03], [-7.94, 6.42, 7.42], [-7.94, -0.92, 8.98], [-7.94, 6.42, 10.53], [-7.94, -0.92, 13.58], [-7.94, 6.42, 15.14], [-7.94, -0.92, 16.69], [-7.94, 6.42, 19.78], [-7.94, -0.92, 21.34], [-7.94, 6.42, 22.9], [-7.92, -0.91, 25.9], [-7.92, 6.42, 27.47], [-7.92, -0.91, 29.02], [-1.59, 0.92, 7.42], [-3.18, 1.83, 8.98], [-1.59, 0.92, 10.53], [-3.17, 1.83, 13.58], [-1.59, 0.92, 15.14], [-3.17, 1.83, 16.69], [-1.59, 0.92, 19.78], [-3.17, 1.83, 21.34], [-1.59, 0.92, 22.9], [-3.16, 1.83, 25.9], [-1.56, 0.91, 27.46], [-3.15, 1.83, 28.99], [-3.18, 3.67, 7.42], [-4.76, 4.58, 8.98], [-3.18, 3.67, 10.53], [-4.76, 4.58, 13.58], [-3.17, 3.67, 15.14], [-4.76, 4.58, 16.69], [-3.17, 3.67, 19.78], [-4.76, 4.58, 21.34], [-3.17, 3.67, 22.9], [-4.75, 4.59, 25.9], [-3.17, 3.66, 27.46], [-4.74, 4.58, 29.02], [-4.76, 6.42, 7.42], [-4.76, -0.92, 8.98], [-4.76, 6.42, 10.53], [-4.76, -0.92, 13.58], [-4.76, 6.42, 15.14], [-4.76, -0.92, 16.69], [-4.76, 6.42, 19.78], [-4.76, -0.92, 21.34], [-4.76, 6.42, 22.9], [-4.75, -0.92, 25.91], [-4.75, 6.42, 27.47], [-4.75, -0.92, 29.03], [-9.53, -1.83, 7.42], [-11.11, -0.92, 8.98], [-9.53, -1.83, 10.53], [-11.11, -0.92, 13.58], [-9.52, -1.83, 15.14], [-11.11, -0.92, 16.69], [-9.52, -1.83, 19.78], [-11.11, -0.92, 21.34], [-9.52, -1.83, 22.9], [-11.1, -0.92, 25.89], [-9.51, -1.83, 27.46], [-11.09, -0.92, 29.01], [-11.11, 0.92, 7.42], [-1.59, 4.58, 8.98], [-11.11, 0.92, 10.53], [-1.59, 4.58, 13.58], [-11.11, 0.92, 15.14], [-1.59, 4.58, 16.69], [-11.11, 0.92, 19.78], [-1.59, 4.58, 21.34], [-11.11, 0.92, 22.9], [-1.58, 4.59, 25.9], [-11.11, 0.91, 27.45], [-1.58, 4.57, 29.0], [-1.59, 6.42, 7.42], [-3.18, 7.33, 8.98], [-1.59, 6.42, 10.53], [-3.17, 7.33, 13.58], [-1.59, 6.42, 15.14], [-3.17, 7.33, 16.69], [-1.59, 6.42, 19.78], [-3.17, 7.33, 21.34], [-1.59, 6.42, 22.9], [-3.16, 7.33, 25.9], [-1.58, 6.43, 27.47], [-3.17, 7.33, 29.03], [-2.2, 6.04, 42.98], [-2.85, 1.67, 42.26], [-1.05, 0.12, 41.49], [-3.23, 3.98, 41.48], [-3.62, 6.25, 40.51], [-1.65, 3.63, 39.53], [-1.22, 1.23, 39.23], [-3.62, 6.15, 38.05], [-1.81, 4.65, 37.23], [-2.41, 0.19, 37.23], [-2.79, 2.47, 36.41], [-0.83, -0.17, 35.22], [-1.98, 5.67, 34.9], [-2.75, 2.37, 33.96], [-0.99, 0.91, 32.94], [-3.17, 4.63, 32.95], [-3.57, 6.94, 32.1], [-1.44, 3.34, 31.45], [-4.98, 5.35, 42.98], [-5.63, 0.99, 42.26], [-3.83, -0.56, 41.49], [-6.01, 3.29, 41.48], [-6.4, 5.56, 40.51], [-4.43, 2.94, 39.53], [-4.0, 0.54, 39.23], [-6.39, 5.46, 38.05], [-4.59, 3.97, 37.23], [-5.19, -0.5, 37.23], [-5.57, 1.78, 36.43], [-3.61, -0.84, 35.21], [-4.76, 4.99, 34.9], [-5.55, 1.67, 34.0], [-3.77, 0.27, 32.95], [-5.97, 3.94, 32.97], [-6.34, 6.26, 32.1], [-4.23, 2.59, 31.55], [-7.76, 4.66, 42.98], [-8.41, 0.3, 42.26], [-6.6, -1.25, 41.49], [-8.79, 2.6, 41.48], [-9.18, 4.88, 40.51], [-7.21, 2.26, 39.53], [-6.77, -0.15, 39.23], [-9.17, 4.77, 38.05], [-7.37, 3.28, 37.23], [-7.96, -1.19, 37.23], [-8.35, 1.09, 36.44], [-6.38, -1.54, 35.21], [-7.54, 4.3, 34.92], [-8.35, 0.97, 34.01], [-6.55, -0.43, 32.97], [-8.75, 3.25, 32.99], [-9.1, 5.56, 32.13], [-7.03, 1.85, 31.59], [-10.54, 3.98, 42.98], [-11.19, -0.39, 42.26], [-9.38, -1.94, 41.49], [-11.57, 1.92, 41.48], [-11.95, 4.19, 40.51], [-9.99, 1.57, 39.53], [-9.55, -0.83, 39.23], [-11.95, 4.08, 38.05], [-10.15, 2.59, 37.23], [-10.74, -1.88, 37.23], [-11.13, 0.41, 36.41], [-9.16, -2.23, 35.22], [-10.33, 3.61, 34.92], [-11.13, 0.28, 33.97], [-9.33, -1.14, 32.96], [-11.51, 2.55, 32.95], [-11.88, 4.87, 32.12], [-9.77, 1.17, 31.53]], "relaxed_positions_A": [[-7.94, 0.92, 7.42], [-9.53, 1.83, 8.98], [-7.94, 0.92, 10.53], [-9.52, 1.83, 13.58], [-7.94, 0.92, 15.14], [-9.52, 1.83, 16.69], [-7.94, 0.92, 19.78], [-9.52, 1.83, 21.34], [-7.94, 0.92, 22.9], [-9.46, 1.87, 25.91], [-7.87, 0.95, 27.46], [-9.46, 1.88, 29.0], [-9.53, 3.67, 7.42], [-11.11, 4.58, 8.98], [-9.53, 3.67, 10.53], [-11.11, 4.58, 13.58], [-9.52, 3.67, 15.14], [-11.11, 4.58, 16.69], [-9.52, 3.67, 19.78], [-11.11, 4.58, 21.34], [-9.52, 3.67, 22.9], [-11.05, 4.63, 25.91], [-9.46, 3.72, 27.46], [-11.04, 4.63, 29.03], [-4.76, 0.92, 7.42], [-6.35, 1.83, 8.98], [-4.76, 0.92, 10.53], [-6.35, 1.83, 13.58], [-4.76, 0.92, 15.14], [-6.35, 1.83, 16.69], [-4.76, 0.92, 19.78], [-6.35, 1.83, 21.34], [-4.76, 0.92, 22.9], [-6.28, 1.87, 25.91], [-4.69, 0.95, 27.46], [-6.28, 1.88, 28.99], [-6.35, 3.67, 7.42], [-7.94, 4.58, 8.98], [-6.35, 3.67, 10.53], [-7.94, 4.58, 13.58], [-6.35, 3.67, 15.14], [-7.94, 4.58, 16.69], [-6.35, 3.67, 19.78], [-7.94, 4.58, 21.34], [-6.35, 3.67, 22.9], [-7.87, 4.63, 25.91], [-6.29, 3.71, 27.46], [-7.87, 4.62, 29.03], [-7.94, 6.42, 7.42], [-7.94, -0.92, 8.98], [-7.94, 6.42, 10.53], [-7.94, -0.92, 13.58], [-7.94, 6.42, 15.14], [-7.94, -0.92, 16.69], [-7.94, 6.42, 19.78], [-7.94, -0.92, 21.34], [-7.94, 6.42, 22.9], [-7.87, -0.88, 25.92], [-7.87, 6.45, 27.48], [-7.87, -0.87, 29.04], [-1.59, 0.92, 7.42], [-3.18, 1.83, 8.98], [-1.59, 0.92, 10.53], [-3.17, 1.83, 13.58], [-1.59, 0.92, 15.14], [-3.17, 1.83, 16.69], [-1.59, 0.92, 19.78], [-3.17, 1.83, 21.34], [-1.59, 0.92, 22.9], [-3.1, 1.87, 25.91], [-1.51, 0.95, 27.46], [-3.1, 1.86, 29.01], [-3.18, 3.67, 7.42], [-4.76, 4.58, 8.98], [-3.18, 3.67, 10.53], [-4.76, 4.58, 13.58], [-3.17, 3.67, 15.14], [-4.76, 4.58, 16.69], [-3.17, 3.67, 19.78], [-4.76, 4.58, 21.34], [-3.17, 3.67, 22.9], [-4.7, 4.62, 25.92], [-3.11, 3.7, 27.47], [-4.7, 4.61, 29.04], [-4.76, 6.42, 7.42], [-4.76, -0.92, 8.98], [-4.76, 6.42, 10.53], [-4.76, -0.92, 13.58], [-4.76, 6.42, 15.14], [-4.76, -0.92, 16.69], [-4.76, 6.42, 19.78], [-4.76, -0.92, 21.34], [-4.76, 6.42, 22.9], [-4.69, -0.89, 25.92], [-4.69, 6.45, 27.48], [-4.69, -0.88, 29.04], [-9.53, -1.83, 7.42], [-11.11, -0.92, 8.98], [-9.53, -1.83, 10.53], [-11.11, -0.92, 13.58], [-9.52, -1.83, 15.14], [-11.11, -0.92, 16.69], [-9.52, -1.83, 19.78], [-11.11, -0.92, 21.34], [-9.52, -1.83, 22.9], [-11.04, -0.88, 25.91], [-9.46, -1.8, 27.47], [-11.04, -0.88, 29.03], [-11.11, 0.92, 7.42], [-1.59, 4.58, 8.98], [-11.11, 0.92, 10.53], [-1.59, 4.58, 13.58], [-11.11, 0.92, 15.14], [-1.59, 4.58, 16.69], [-11.11, 0.92, 19.78], [-1.59, 4.58, 21.34], [-11.11, 0.92, 22.9], [-1.52, 4.62, 25.92], [-11.05, 0.95, 27.47], [-1.52, 4.61, 29.03], [-1.59, 6.42, 7.42], [-3.18, 7.33, 8.98], [-1.59, 6.42, 10.53], [-3.17, 7.33, 13.58], [-1.59, 6.42, 15.14], [-3.17, 7.33, 16.69], [-1.59, 6.42, 19.78], [-3.17, 7.33, 21.34], [-1.59, 6.42, 22.9], [-3.11, 7.36, 25.92], [-1.52, 6.46, 27.47], [-3.11, 7.37, 29.04], [-2.29, 5.99, 43.07], [-2.94, 1.62, 42.35], [-1.13, 0.07, 41.58], [-3.32, 3.93, 41.58], [-3.7, 6.2, 40.61], [-1.74, 3.58, 39.62], [-1.3, 1.18, 39.32], [-3.7, 6.09, 38.15], [-1.9, 4.6, 37.32], [-2.49, 0.13, 37.32], [-2.87, 2.42, 36.5], [-0.9, -0.22, 35.31], [-2.06, 5.63, 35.01], [-2.84, 2.33, 34.05], [-1.08, 0.88, 33.04], [-3.26, 4.59, 33.03], [-3.63, 6.9, 32.22], [-1.49, 3.23, 31.66], [-5.06, 5.3, 43.07], [-5.72, 0.94, 42.35], [-3.91, -0.61, 41.58], [-6.09, 3.24, 41.58], [-6.48, 5.51, 40.61], [-4.52, 2.89, 39.62], [-4.08, 0.49, 39.32], [-6.48, 5.41, 38.15], [-4.68, 3.92, 37.32], [-5.27, -0.55, 37.32], [-5.65, 1.73, 36.51], [-3.67, -0.9, 35.31], [-4.84, 4.95, 35.0], [-5.63, 1.64, 34.07], [-3.85, 0.22, 33.04], [-6.06, 3.9, 33.05], [-6.4, 6.22, 32.21], [-4.3, 2.54, 31.7], [-7.84, 4.61, 43.07], [-8.49, 0.25, 42.35], [-6.69, -1.3, 41.58], [-8.87, 2.55, 41.58], [-9.26, 4.83, 40.61], [-7.29, 2.2, 39.62], [-6.86, -0.2, 39.32], [-9.26, 4.72, 38.15], [-7.45, 3.23, 37.32], [-8.05, -1.24, 37.32], [-8.43, 1.04, 36.51], [-6.45, -1.59, 35.32], [-7.62, 4.26, 35.02], [-8.42, 0.94, 34.08], [-6.62, -0.48, 33.07], [-8.84, 3.22, 33.07], [-9.17, 5.53, 32.23], [-7.11, 1.8, 31.74], [-10.62, 3.93, 43.07], [-11.27, -0.44, 42.35], [-9.46, -1.99, 41.58], [-11.65, 1.86, 41.58], [-12.04, 4.14, 40.61], [-10.07, 1.52, 39.62], [-9.63, -0.88, 39.32], [-12.03, 4.03, 38.15], [-10.23, 2.54, 37.32], [-10.83, -1.93, 37.32], [-11.21, 0.35, 36.5], [-9.23, -2.28, 35.32], [-10.4, 3.57, 35.03], [-11.2, 0.25, 34.06], [-9.41, -1.19, 33.07], [-11.6, 2.53, 33.05], [-11.95, 4.84, 32.24], [-9.84, 1.11, 31.7]], "largest_force_eV_per_A": 0.04}, "notes_on_the_results": {"warnings": ["The joined cell has rearranged, moving an atom of Ge in PtGe₂ by 1.3 Å, and another search could end elsewhere.", "Alone, the slab of PtGe₂ has rearranged, moving an atom of Ge by 1.2 Å, much as in the joined cell. Its bare levels are that slab's, and the work is measured against it."]}, "run_times": ["structure search with the learned potential PET-MAD and D3 (204 atoms): 364 s on 16 vCPUs (AMD EPYC).", "r²SCAN+rVV10 potentials and edges of a bulk crystal in our DFT code (6 atoms): 5 s on 16 vCPUs (Intel Xeon).", "HSE06 band edges of a bulk crystal in our DFT code (6 atoms): 6 s on 16 vCPUs (AMD EPYC).", "r²SCAN+rVV10 relaxation of a slab in our DFT code, 3 runs (72 to 204 atoms): 76 to 809 s each on 16 vCPUs (Intel Xeon).", "r²SCAN+rVV10 single point of a slab in our DFT code (204 atoms): 245 s on 60 vCPUs (AMD EPYC).", "r²SCAN+rVV10 single point of a slab in our DFT code, 2 runs (72 to 132 atoms): 252 to 331 s each on 16 vCPUs (Intel Xeon)."]}